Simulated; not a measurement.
{"series": "Single impacts of an atom at 50 eV on bare monoclinic HfO₂(-111), along the normal, aimed at a point 0.1 Å from the highest Hf atom", "what_changes": "the projectile", "about": "These values are gathered from the members' own records, and the series may have further members that aren't given here. A pair of members is compared in the methods that have both. The methods disagree on it if two put it in opposite orders, each by more than any stated margin, and it's otherwise too close to tell if one is within that margin. Signs are counted likewise. A percentage is null where the mean size is within the margin. Agreement between methods doesn't show that they're right.", "quantities": [{"quantity": "the share of its energy that the projectile takes away, in %", "methods_and_checks": ["Each value is from one trajectory of a neutral atom into a slab at rest, by Born–Oppenheimer dynamics in VASP in the functional that is named. It hasn't been checked against measurements. The periodic cells are small, which can change what leaves and the damage. Such cells were tested against much larger ones with Ar, on a learned potential. Where either cell lost an atom off its top, both lost as many in about 70%. The counts of broken bonds differed by 28% of their mean. Bonds are judged by distance."], "members": [{"member": "Ne", "note": "In r²SCAN: The Ne is reflected, and keeps 32.31 eV (64.6% of its energy). Nothing else leaves within 527 fs. No bond is left broken or new. Its own record lists a doubt.", "r²SCAN": 64.6}, {"member": "Ar", "note": "In r²SCAN: The Ar is reflected, and keeps 21.73 eV (43.5% of its energy). Nothing else leaves within 508 fs. No bond is left broken or new. Its own record lists a doubt.", "r²SCAN": 43.5}, {"member": "Kr", "note": "In r²SCAN: The Kr is reflected, and keeps 9.03 eV (18.1% of its energy). Nothing else leaves within 467 fs. No bond is left broken or new.", "r²SCAN": 18.1}, {"member": "Xe", "note": "In r²SCAN: The Xe is reflected, and keeps 3.30 eV (6.6% of its energy). Nothing else leaves within 484 fs. No bond is left broken or new.", "r²SCAN": 6.6}]}, {"quantity": "the projectile's greatest depth beneath the host's highest atom, in Å", "methods_and_checks": ["Each value is from one trajectory of a neutral atom into a slab at rest, by Born–Oppenheimer dynamics in VASP in the functional that is named. It hasn't been checked against measurements."], "members": [{"member": "Ne", "note": "Its own record lists a doubt.", "r²SCAN": -0.22}, {"member": "Ar", "note": "Its own record lists a doubt.", "r²SCAN": -0.4}, {"member": "Kr", "r²SCAN": -0.47}, {"member": "Xe", "r²SCAN": -0.56}]}, {"quantity": "the greatest kinetic energy of any of the slab's atoms, in eV", "methods_and_checks": ["Each value is from one trajectory of a neutral atom into a slab at rest, by Born–Oppenheimer dynamics in VASP in the functional that is named. It hasn't been checked against measurements."], "members": [{"member": "Ne", "note": "Its own record lists a doubt.", "r²SCAN": 16.45}, {"member": "Ar", "note": "Its own record lists a doubt.", "r²SCAN": 24.76}, {"member": "Kr", "r²SCAN": 33.7}, {"member": "Xe", "r²SCAN": 35.48}]}, {"quantity": "the potential energy at the step with the greatest force on the projectile, in eV", "methods_and_checks": ["Single points in VASP on structures from one r²SCAN trajectory for each member, counted from the slab at rest and the projectile far away. All the methods share those structures, and what an impact leaves is partly chance, so their agreement doesn't make a jump between members a trend. No such energy has been checked against a measurement."], "members": [{"member": "Ne", "note": "Its own record lists a doubt.", "r²SCAN": 45.12, "r²SCAN+rVV10": 45.01, "PBEsol": 44.39, "RPBE": 45.98}, {"member": "Ar", "note": "Its own record lists a doubt.", "r²SCAN": 41.36, "r²SCAN+rVV10": 41.19, "PBEsol": 40.24, "RPBE": 42.17}, {"member": "Kr", "r²SCAN": 35.7, "r²SCAN+rVV10": 35.48, "PBEsol": 34.59, "RPBE": 36.62}, {"member": "Xe", "r²SCAN": 31.43, "r²SCAN+rVV10": 31.14, "PBEsol": 30.1, "RPBE": 32.19, "HSE06": 31.15}], "agreement": {"margin": 0.2, "all methods": {"on_each_member's_sign": {"agree": 4, "disagree": 0}, "on_each_pair's_order": {"agree": 6, "disagree": 0}}, "r²SCAN+rVV10 against r²SCAN": {"on_each_member's_sign": {"agree": 4, "disagree": 0}, "on_each_pair's_order": {"agree": 6, "disagree": 0}, "mean_difference": -0.198, "mean_absolute_difference_as_percent_of_the_mean_size": 0.5, "mean_absolute_difference_in_changes_between_members_as_percent_of_their_mean_size": 1.3}, "PBEsol against r²SCAN": {"on_each_member's_sign": {"agree": 4, "disagree": 0}, "on_each_pair's_order": {"agree": 6, "disagree": 0}, "mean_difference": -1.07, "mean_absolute_difference_as_percent_of_the_mean_size": 2.8, "mean_absolute_difference_in_changes_between_members_as_percent_of_their_mean_size": 3.9}, "RPBE against r²SCAN": {"on_each_member's_sign": {"agree": 4, "disagree": 0}, "on_each_pair's_order": {"agree": 6, "disagree": 0}, "mean_difference": 0.837, "mean_absolute_difference_as_percent_of_the_mean_size": 2.2, "mean_absolute_difference_in_changes_between_members_as_percent_of_their_mean_size": 1.1}}}]}